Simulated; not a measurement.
{"property": "local vibrational modes of a defect", "host": "wurtzite BeO", "formula": "BeO", "defect": "F on a site of O", "symbol": "F_O", "charge": "-1", "space_group_of_the_host": "P6_3mc", "series": ["Local modes of an atom on a site of O in wurtzite BeO", "Local modes of F_O in wurtzite BeO, by charge", "Local modes of F_O(-1) across hosts"], "method": "Every value is calculated by DFT, and not measured, in the plane-wave PAW program VASP 6.6.1, and is in the meta-GGA r²SCAN unless it's under another method's name. The cell has 104 sites, on the lattice of r²SCAN in our DFT code, with one mean-value k-point, a cutoff of 500 eV and the PAW files Be, F_GW_new and O_GW_new. Its charge has a uniform background, and its forces no correction for that. Each run began with a rough one in PBEsol, from neutral atoms, whose mismatch in charge can set off a BRMIX warning there. The form and spin that it starts from were the lowest at this charge in HSE06, in a search of many sites, shapes and spins in our DFT code, on an earlier build, in which this charge is stable for some Fermi levels. That leaves out states whose carrier spreads into the host's bands. Such a search misses a lower form in about 4% of cases. r²SCAN relaxed that start, and moved the light atom (F#1) by ±0.02 Å along three axes. The other force constants began as the perfect supercell's in r²SCAN, with guessed springs for new bonds. Those that a local mode needs were then calculated, by further moves along it, until at least 95% of it lay along calculated moves. That analysis is by our own code. To compare methods, the screened hybrid HSE06 and the GGAs PBEsol and RPBE were each set to relax the defect in that cell, and to move one light atom there along its stiffest axis. All keep that one lattice. Each method's own would change its values. There is no dispersion term, spin–orbit coupling, temperature or zero-point expansion of the lattice.", "lab_check": "For modes of heavier atoms, r²SCAN passed a check against 45 measured lines in semiconductors, with none in an oxide. It found no mode for one. Its harmonic values of the rest were 2.0% off on average and 9% at worst, and its changes between defects in one host were 8% off, with the right sign in 269 of the 270 that were over 3%. HSE06 was about 2% off, and PBEsol and RPBE 3 to 4% too low. Over both H and heavier atoms, 45 isotope shifts were 4.6% off. Most of the measured lines were read in abstracts, reviews and tables, and no mode in a gap of the host's bands was among them.", "known_error": "In 95 defects in oxides, nitrides and other crystals with wide gaps, a cell of about twice this size changed local modes by 0.5% on average and 2.6% at most, but for one that relaxed otherwise. A 2×2×2 k-mesh changed those of about 120 defects by 0.2% on average and 3% at most. Harder PAW files at 950 eV changed 115 defects' modes by 0.5% on average and 7% at most. Moving every atom changed three defects' by at most 0.2%. A mode near a band's edge can count as local in one cell and not in another, and one can be missed if it's weakly localised, above all in a gap, or if it lies mostly on a displaced neighbour. Under 1,000 cm⁻¹ HSE06's values, which come from its forces, are now and then rough. ", "definitions": "A local mode here lies outside the perfect crystal's phonon bands (over 1% above their top, or in a gap and 2.5% clear of them), and has at least 30% of its kinetic energy on the light atoms and their neighbours. The defect's other atoms may have modes of their own, which are given apart, and only where they were calculated and lie over 2% above the bands. The point group is that of the atoms within about 3 Å of the defect, to 0.05 Å. Modes that it makes degenerate are given as one, at their mean, since the cell's shape and its k-points can split them, and can lower the point group too. Wavenumbers are harmonic unless they're called anharmonic, and are for each element's commonest isotope. Whether a mode shows in infrared absorption or Raman scattering isn't calculated. A light atom's force constants and own wavenumbers are with every other atom held, along its three principal axes, and aren't lines of a spectrum. Its quartiles are those of the wavenumbers among which its kinetic energy along that axis is shared once all atoms move. Inside the host's bands these are rough, since they rest mostly on the perfect crystal's force constants, and are no sharp lines. A small v is a vacancy.", "structure_in_r²SCAN": {"shape": "One F lies 0.81 Å from a 4-fold site of O, with 3 Be at 1.49 to 1.78 Å. Of the host's other atoms, these have drawn together: Be–Be from 2.68 to 2.18 Å, Be–Be from 2.68 to 2.06 Å and Be–Be from 2.68 to 2.16 Å. Of the host's other atoms, these have drawn apart: Be–O from 1.65 to 2.37 Å.", "point_group": "Cs", "atoms_Å": {"F#1": "0.000 0.000 0.000", "Be#2": "-0.014 -0.465 -1.417", "Be#3": "1.277 0.173 1.180", "Be#4": "-1.316 0.167 1.190", "Be#5": "-0.025 -0.609 2.739"}, "largest_force_left_eV/Å": 0.01}, "electrons_in_r²SCAN": {"net_spin_μB": 0, "least_gap_within_one_spin_at_the_k_point_eV": 4.08, "energies_of_other_net_spins_above_it_unrelaxed_eV": {"2 μB": 2.92}}, "top_of_the_host's_phonon_bands_in_r²SCAN": "1090 cm⁻¹, from the force constants of a perfect cell of 224 sites. Those lack the long-range field of the longest longitudinal optical waves, which may lie higher, or in a gap. Without that field a gap among the optical bands can also close, and a mode in it then isn't listed.", "local_modes": "In r²SCAN none was found about F#1, whose motion is shared among the host's own modes, or only weakly localised.", "light_atoms_in_r²SCAN": [{"atom": "F#1", "neighbours_Å": {"Be#2": 1.491, "Be#3": 1.748, "Be#4": 1.782}, "principal_axes": [{"axis": "0.02 0.09 1.00", "force_constant_eV/Å²": 25.7, "own_wavenumber_cm⁻¹": 607, "quartiles_cm⁻¹": [340, 520, 770]}, {"axis": "1.00 0.07 -0.02", "force_constant_eV/Å²": 8.76, "own_wavenumber_cm⁻¹": 354, "quartiles_cm⁻¹": [190, 240, 390]}, {"axis": "-0.08 0.99 -0.09", "force_constant_eV/Å²": 6.06, "own_wavenumber_cm⁻¹": 294, "quartiles_cm⁻¹": [170, 170, 300]}]}], "own_wavenumber_of_F#1_along_its_stiffest_axis": {"by_method_cm⁻¹": {"r²SCAN": 607, "HSE06": 606, "PBEsol": 596, "RPBE": 614}, "methods'_range_as_%_of_their_mean": 3.0}, "bonds_by_method_Å": {"F#1–Be#2": {"r²SCAN": 1.491, "HSE06": 1.489, "PBEsol": 1.5, "RPBE": 1.498}}, "host_crystal": {"primitive_cell_Å": ["2.6907 0.0000 0.0000", "-1.3454 2.3303 0.0000", "0.0000 0.0000 4.3706"], "supercell_matrices": {"104 sites": [[-1, -4, 0], [-3, 1, 0], [-1, -2, -2]]}}, "run_times": ["r²SCAN relaxation, force constants and local modes, in VASP, in the small cell (104 atoms): 947 s on 16 vCPUs (AMD EPYC).", "HSE06 relaxation and displacements, in VASP, in the small cell (104 atoms): 1,355 s on 16 vCPUs (AMD EPYC).", "PBEsol relaxation and displacements, in VASP, in the small cell (104 atoms): 302 s on 16 vCPUs (Intel Xeon).", "RPBE relaxation and displacements, in VASP, in the small cell (104 atoms): 483 s on 16 vCPUs (Intel Xeon).", "r²SCAN single point at another spin, in VASP, in the small cell (104 atoms): 153 s on 16 vCPUs (AMD EPYC)."]}